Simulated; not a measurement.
{"formula": "Y2(SeO4)3", "space_group": "R-3c", "property": "orbital make-up of the electronic states", "method": {"name": "r²SCAN, with Löwdin's projections of the states", "program": "our DFT code", "known_error": "In our tests on 61 crystals, our DFT code and VASP agreed within 0.05 eV on a centre and 1 point on a share nine times in ten, but another choice of orbitals often changes a share by 10 to 60% of itself, and typically moves a centre by 0.1 eV, or by 0.3 for an early metal's d and 0.7 for a metal's p."}, "notes": ["Our DFT code projects the states on free atoms' orbitals, made orthogonal by Löwdin's method, and our own script averages over energy, so counts and shares are approximate.", "A shell's centre is the mean energy of the middle 80% of its filled states, over all its element's atoms, and its marks are the means around their 10% and 90% points. Its count includes its share of the bonds, so a formally empty shell has one too.", "What a shell has below the lowest energy that is counted, as in the 2s bands of N, O and F, is left out, so its count can be short.", "Energies are from the valence-band top, and states are counted down to −12 eV. A shell may have gaps between its marks, so its centre is a mean and needn't be a level. Weight in a distant band can pull a mark far out, and the centre too.", "The shares of the highest filled and the lowest empty state are means over any states that are degenerate with them. Those within 0.3 eV can differ, since a flatter band nearby can outweigh that state.", "The d shell of Y is wide enough to take in part of the neighbours' states, so its weight in the filled states can be too high.", "These states are calculated without spin–orbit coupling, which would split Se 4p.", "The remaining notes are on the crystal's structure and ground state.", "The gap in r²SCAN is typically 20 to 30% too narrow, by our tests."], "caution": "Some of these results are doubtful; see the notes after them.", "values": {"filled_shells": {"Y 4d": {"electrons_per_atom": 1.1, "centre_eV": -3.02, "lower_mark_eV": -7.3, "upper_mark_eV": -0.8}, "Se 4p": {"electrons_per_atom": 1.3, "centre_eV": -5.22, "lower_mark_eV": -5.7, "upper_mark_eV": -3.4}, "O 2p": {"electrons_per_atom": 4.9, "centre_eV": -1.93, "lower_mark_eV": -5.6, "upper_mark_eV": -0.2}}, "shares_within_0.3_eV_of_the_valence_band_top_percent": {"O 2p": 99, "the rest": 1}, "shares_within_0.3_eV_of_the_conduction_band_bottom_percent": {"O 2p": 30, "Y 4d": 13, "the rest": 57}, "shares_of_the_highest_filled_state_percent": {"O 2p": 99, "the rest": 1}, "shares_of_the_lowest_empty_state_percent": {"O 2p": 25, "the rest": 75}}, "structure": {"cell": {"a": 9.534, "c": 25.081}, "sites": [["Y", "12c", 0, 0, 0.1453], ["Se", "18e", 0.2834, 0, 0.25], ["O", "36f", 0.0415, 0.2068, 0.1981], ["O", "36f", 0.0302, 0.2062, 0.9046]], "relaxed_in": "r²SCAN", "starting_structure": "a guess, made by putting other elements into another crystal's structure, and relaxing or resizing it with learned potentials"}, "ground_state": {"method": "r²SCAN", "program": "our DFT code", "energy_above_hull_meV_per_atom": 0, "magnetic_order": "none"}, "notes_on_the_results": {"notes": ["The rest of the states lies in shells that aren't named, such as most elements' outer s, or in no orbital, as between the atoms. At the conduction-band bottom it is so large that the named shells are a poor description. Most metals' empty p shells aren't projected on, so their neighbours' counts and shares take in part of that weight."]}, "run_times": {"this_property": ["Our DFT code, r²SCAN single point with density of states (34 atoms, 4×4×4 k-mesh, 7×7×7 k-mesh for the density of states): 47 s on 16 vCPUs (AMD EPYC)."]}}